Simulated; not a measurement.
{"title": "Diffusion of Al through HfB₂, as an interstitial", "series": ["Al in conducting borides, oxides and phosphides, between the sites", "Guests in HfB₂, between the sites"], "method": "Plane-wave PAW DFT in our DFT code, in a neutral periodic cell of the ideal crystal, of fixed size, at 0 K, with no zero-point energy or spin–orbit coupling. The learned potentials PET-MAD-S 1.6 and PET-OMat-S 1.0 proposed starting structures, and give none of the values. r²SCAN relaxed them with quicker settings: a 2×2×2 k-mesh, a smearing of 0.2 eV, coarser grids, larger cores for a host's late metals, and plane waves that fade out around 390 eV. r²SCAN's energies are single points at those structures, on a 5×5×5 mesh (interpolated from a coarser one) with that cutoff at 390 eV and a search for lower electronic and magnetic states, and are extrapolated from a smearing of 0.1 eV to none. PBEsol, RPBE and optB86b-vdW gave single points on the coarse mesh, with spin only where r²SCAN has moments and with those structures stretched to each one's own lattice, and take r²SCAN's correction for the mesh. HSE06 did likewise at r²SCAN's lattice, for r²SCAN's lowest form and highest saddle alone, though a hybrid on so coarse a mesh is unreliable in a conductor.", "search": "As the barrier was high, each potential led a search of its own. In the one that is kept, the potential found 18 forms and tried 98 paths between them. Over both, r²SCAN made 81 relaxations, screened the saddles that could matter by single points, and made 66 climbing-image elastic bands, from bent starts. No saddle's vibrations were calculated. The search lets the guest push out a host atom that stays near, but adds no other defect to the ideal crystal. This is diffusion through the perfect lattice, while in a real film grain boundaries are often much faster.", "definitions": "The migration barrier is the highest saddle of the lowest path found on which the guest can travel without end, over the defect's lowest form. The highest saddle over the guest's own element is the solution energy plus the barrier. The guest comes from face-centred cubic Al. A relaxation volume is by how much the defect would swell the crystal at a fixed shape (which the bulk modulus also assumes), and directions are on the conventional cell's three axes.", "known_errors": "Interstitials' barriers in compounds haven't been checked against measurements. In tests, a final mesh 1.6 times as dense moved 9 barriers by 0.01 eV on average (0.4% of their size, and 0.03 eV at most), and 21 vacancies' formation energies by 0.03 eV on average (1.4% of their size, and 0.13 eV at most). Cells of twice the size moved 14 barriers by 0.09 eV on average (3.0% of their size, and 0.39 eV at most), and 12 vacancies' formation energies by 0.07 eV on average (2.3% of their size, and 0.29 eV at most). VASP in our DFT code's place moved 7 barriers by 0.01 eV on average (0.3% of their size, and 0.02 eV at most), and 4 vacancies' formation energies by 0.01 eV on average (0.3% of their size, and 0.02 eV at most). The search can miss a lower path or form. Of 53 routes that a test searched again, twice as hard and with other potentials, 4 ended with a saddle or a resting form over 0.1 eV lower, and 2 with one that much higher, by up to 23% of the barrier. ", "host": {"name": "HfB₂", "structure": "AlB₂ type", "space_group": "P6/mmm (191)", "r²SCAN lattice constants, Å": [3.137, 3.137, 3.479], "r²SCAN bulk modulus, GPa": 258, "supercell": "192 sites, at least 12.55 Å from their images", "formation energy, eV per atom": {"r²SCAN": -1.07, "PBEsol": -1.08, "RPBE": -0.98, "optB86b-vdW": -1.04}, "r²SCAN mean Bader charges, e": {"Hf": 1.7, "B": -0.85}, "r²SCAN chemical potentials, in eV from the pure elements'": {"Hf-rich": {"Hf": 0.0, "B": -1.6}, "B-rich": {"Hf": -3.21, "B": 0.0}}}, "values": {"migration barrier, eV": {"r²SCAN": 4.33, "PBEsol": 3.96, "RPBE": 4.31, "optB86b-vdW": 4.12, "HSE06": 4.52}, "solution energy, eV": {"r²SCAN": 9.29, "PBEsol": 9.34, "RPBE": 8.85, "optB86b-vdW": 9.01}, "highest saddle over the guest's own element, eV": {"r²SCAN": 13.62, "PBEsol": 13.3, "RPBE": 13.16, "optB86b-vdW": 13.12}, "directions": "That barrier is for travel in all three dimensions.", "with the guest never resting on a host atom's site": {"lowest such form over the lowest of all, eV": {"r²SCAN": 4.01, "PBEsol": 3.69, "RPBE": 3.99, "optB86b-vdW": 3.82}, "migration barrier from that form, eV": {"r²SCAN": 0.33, "PBEsol": 0.27, "RPBE": 0.32, "optB86b-vdW": 0.3}}, "agreement": "r²SCAN, PBEsol, RPBE and optB86b-vdW put the migration barrier from 3.96 to 4.33 eV, a spread of 9% of r²SCAN's value."}, "rates": {"about": "Each is log₁₀ of a rate in s⁻¹, as ν exp(−E/kT) with that functional's energy. ν is 9.8 THz, the frequency in a sine-shaped well of the limiting hop's r²SCAN height, length and mass. That leaves out the entropy and the number of equivalent hops, which can add two or more decades, and an error of 0.1 eV is 0.75 decades at 400 °C.", "one interstitial's passages over the highest saddle": {"100 °C": {"r²SCAN": -45.6, "PBEsol": -40.5, "RPBE": -45.3, "optB86b-vdW": -42.6}, "400 °C": {"r²SCAN": -19.5, "PBEsol": -16.7, "RPBE": -19.3, "optB86b-vdW": -17.8}, "800 °C": {"r²SCAN": -7.4, "PBEsol": -5.6, "RPBE": -7.3, "optB86b-vdW": -6.4}}}, "the lowest form, in r²SCAN": {"form": "The guest is on a site of B, 0.06 Å from its centre. Empty or shared site: B (1.8 Å from the guest). An atom of B (2.0 Å from the guest) lies off the sites, 1.44 Å from an atom of B. An atom of B (2.0 Å from the guest) lies off the sites, 1.44 Å from an atom of B.", "guest's nearest atoms' distances, Å": {"B": [2.02, 2.02, 2.04, 2.04], "Hf": [2.6, 2.6, 2.62, 2.62, 2.62, 2.62]}, "guest's moment, μB": 0.0, "relaxation volume, Å³": 24.1, "atoms around the guest (x y z from it, Å)": "B -1.73 -1.05 0.00; B 1.73 -1.05 0.00; B -0.72 1.91 0.00; B 0.72 1.91 0.00; Hf 0.00 -1.90 -1.78; Hf 0.00 -1.90 1.78; Hf -1.69 0.85 -1.81; Hf 1.69 0.85 1.81; Hf -1.69 0.85 1.81; Hf 1.69 0.85 -1.81; B 3.21 -0.07 0.00; B -3.21 -0.07 0.00; B 1.60 -2.79 0.00; B -1.60 -2.79 0.00; B -1.94 2.79 0.00; B 1.94 2.80 0.00; B 0.00 -0.05 -3.47; B 0.00 -0.05 3.47"}, "the highest saddle, in r²SCAN": {"on a hop in which": "an atom of B moves 2.36 Å and the guest moves 2.08 Å", "guest's nearest atoms' distances, Å": {"B": [1.92, 2.11, 2.17, 2.39, 2.43], "Hf": [2.18, 2.2, 2.31]}, "guest's Bader charge, e": 1.79, "guest's Bader volume, Å³": 4.9, "guest's moment, μB": 0.0, "relaxation volume, Å³": 19.7, "atoms around the guest (x y z from it, Å)": "B 0.03 0.25 -1.90; B 0.03 0.24 2.10; B 0.02 -1.58 -1.49; Hf -1.98 -0.85 0.35; Hf 2.01 -0.82 0.35; Hf 0.04 2.28 0.33; B -1.54 1.11 -1.46; B 1.59 1.11 -1.46; B 0.02 -1.58 2.01; B -1.57 1.13 2.04; B 1.63 1.13 2.04; B -1.57 -2.50 -1.48; B 1.62 -2.50 -1.47; Hf 0.02 -3.37 0.28; B -3.14 0.21 -1.49"}, "path": {"about": "Energies here are r²SCAN's with the quicker settings, over form A, which is the lowest with the final ones. These hops can be repeated without end, and each round advances the guest by 3.48 Å along [0 0 1] on average.", "forms": {"A": {"energy, eV": 0.0, "form": "The guest is on a site of B, 0.06 Å from its centre. Empty or shared site: B (1.8 Å from the guest). An atom of B (2.0 Å from the guest) lies off the sites, 1.44 Å from an atom of B. An atom of B (2.0 Å from the guest) lies off the sites, 1.44 Å from an atom of B."}, "B": {"energy, eV": 0.2, "form": "The guest is on a site of B, 0.05 Å from its centre. Empty or shared site: B (1.8 Å from the guest). An atom of B (2.0 Å from the guest) lies off the sites, 1.52 Å from an atom of B. An atom of B (2.0 Å from the guest) lies off the sites, 1.52 Å from an atom of B."}, "C": {"energy, eV": 0.76, "form": "The guest is on a site of B, 0.14 Å from its centre. An atom of B (2.1 Å from the guest) lies off the sites, 1.66 Å from an atom of B."}, "D": {"energy, eV": 0.77, "form": "The guest is on a site of B, 0.08 Å from its centre. An atom of B (2.1 Å from the guest) lies off the sites, 1.74 Å from an atom of B."}, "E": {"energy, eV": 0.66, "form": "The guest is on a site of B, 0.12 Å from its centre. An atom of B (2.4 Å from the guest) lies off the sites, 1.52 Å from an atom of B."}, "F": {"energy, eV": 4.05, "form": "The guest lies off the sites, 1.57 Å from the nearest."}}, "hops": [{"from": "A", "to": "B", "in which": "an atom of B moves 1.04 Å and an atom of B moves 1.04 Å", "top, eV": 0.51}, {"from": "B", "to": "C", "in which": "an atom of B moves 1.88 Å", "top, eV": 1.05}, {"from": "C", "to": "D", "in which": "an atom of B moves 0.62 Å", "top, eV": 0.79}, {"from": "D", "to": "E", "in which": "an atom of B moves 1.21 Å", "top, eV": 0.86}, {"from": "E", "to": "F", "in which": "an atom of B moves 2.36 Å and the guest moves 2.08 Å", "top, eV": 4.23}, {"from": "F", "to": "E", "in which": "an atom of B moves 2.36 Å and the guest moves 2.08 Å", "top, eV": 4.23}, {"from": "E", "to": "D", "in which": "an atom of B moves 1.21 Å", "top, eV": 0.86}, {"from": "D", "to": "C", "in which": "an atom of B moves 0.62 Å", "top, eV": 0.79}, {"from": "C", "to": "B", "in which": "an atom of B moves 1.88 Å", "top, eV": 1.05}, {"from": "B", "to": "A", "in which": "an atom of B moves 1.04 Å and an atom of B moves 1.04 Å", "top, eV": 0.51}]}, "run_times": ["r²SCAN relaxation of the perfect supercell, in our DFT code (192 atoms): 156 s on 16 vCPUs (AMD EPYC).", "r²SCAN single points at the full cutoff, on the fine mesh with a search for lower electronic states, and on the coarse mesh, in our DFT code (192 atoms): 618 s on 32 vCPUs (AMD EPYC).", "single points in PBEsol, RPBE, optB86b-vdW, in our DFT code (192 atoms): 311 s on 8 vCPUs (AMD EPYC).", "relaxations of a reference crystal or molecule in each functional, in our DFT code, 8 runs (1 to 36 atoms): 5 to 49 s each on 8 vCPUs (AMD EPYC, Intel Xeon).", "a search for forms and paths with the learned potential PET-OMat-S 1.0, which only proposes structures (193 atoms): 4,311 s on 8 vCPUs (AMD EPYC).", "a stretch of the search for the lowest path, which is many r²SCAN relaxations and elastic bands, in our DFT code, 13 runs (193 atoms): 9 to 11,509 s each on 16 vCPUs (AMD EPYC, Intel Xeon).", "a search for forms and paths with the learned potential PET-MAD-S 1.6, which only proposes structures (193 atoms): 7,274 s on 8 vCPUs (AMD EPYC).", "a stretch of the search for the lowest path, which is many r²SCAN relaxations and elastic bands, in our DFT code, 2 runs (193 atoms): 117 to 2,739 s each on one H100.", "r²SCAN single points at the full cutoff, on the fine mesh with a search for lower electronic states, and on the coarse mesh, in our DFT code, 3 runs (193 atoms): 48 to 60 s each on one H100.", "single points in PBEsol, RPBE, optB86b-vdW, in our DFT code (193 atoms): 26 s on one H100.", "single points in HSE06, in our DFT code (193 atoms): 82 s on one H100."]}